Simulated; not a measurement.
{"subject": "a clean grain boundary", "material": "CuAl2 (θ phase)", "boundary": "(321) twin boundary", "method": "Plane-wave PAW DFT in our DFT code, at 0 K, without vibrations or spin–orbit coupling. The cell is a periodic bicrystal of 96 atoms, with two equivalent boundaries about 13 Å apart. r²SCAN relaxed its atoms (to 0.01 eV/Å, from a shaken start in place of the program's test for saddles) and its third vector, with the other two held at r²SCAN's bulk lattice. The boundary's energy is the bicrystal's excess over the perfect crystal, on the same k-points in the plane. The work of separation is the energy to part one boundary into two faces in the same repeat, so it has no plastic work and no larger reconstruction. The faces are as the cut leaves them, and may keep part of the boundary. r²SCAN relaxed the faces on a coarser mesh, and their energy is on the bicrystal's. The values in PBEsol and RPBE are single points on r²SCAN's structures, scaled evenly to each method's own bulk volume. The bicrystal's mesh has 60 k-points, a Gaussian smearing of 0.15 eV is extrapolated to none, and the smooth cutoff's middle is 450 eV in r²SCAN, 450 eV in PBEsol and 450 eV in RPBE. The search for lower electronic states was on for these energies.", "search": "Potentials only proposed the structures. 3,022 trials, many with annealing, varied the grains' slide and the boundary's number of atoms, in repeats of up to 2 coincidence cells, at the crystal's own composition. Most ran on the learned potential NEP89, and the learned potential PET-MAD ranked the best. The first two searches, which were independent, ended on the same energy. r²SCAN relaxed 3 candidates, and this is the lowest that ended soundly, or the simplest within 0.003 J/m² plus 0.7% of it. The cut is the weakest that the potential found among 82 flat and wavy ones, with the two weakest compared in r²SCAN.", "lab_check": "Our energies of conducting compounds' boundaries have no lab check, as we found no usable measurement.", "our_tests": "These are of samples from all our crystals. Of 62 boundaries searched again, about three times as long and from other seeds, 4 fell by 3 to 5% in energy and no other by over 1%. In 30, grains 1.7 times as thick changed the energy by 1.3% on average (at most 6.5%), and the excess volume by 0.03 Å (10% of its mean). Relaxing 13 again, with no symmetry and the program's own tolerances and test for saddles, left 12 within 0.5%, while one grain of the other transformed. On six, VASP's r²SCAN was within 3% of our DFT code's in the work of separation, and in the energy within 4%, or 0.003 J/m² for a twin of 0.02.", "doubts": ["Its work of separation is an upper bound, as a larger repeat or a further search may find a weaker cut."], "geometry": {"relation": "The upper grain is the lower one turned by 180° about the boundary's normal.", "disorientation_deg": 44, "lower_grain's_directions": {"x": "[1-1-1]"}, "r²SCAN_lattice_constants_A": [6.001, 6.001, 4.8], "in_series": ["twins by 180° about the boundary's normal"]}, "boundary_energy_J_m2": {"r²SCAN": 0.424, "PBEsol": 0.421, "RPBE": 0.367}, "work_of_separation_J_m2": {"r²SCAN": 2.2, "PBEsol": 2.44, "RPBE": 1.79}, "agreement": "The methods agree on the sign of the boundary's energy, and span 13% of r²SCAN's value. The methods agree on the sign of the work of separation, and span 30% of r²SCAN's value.", "r²SCAN_form": {"about": "A bond joins unlike atoms within 3.2 Å, so any between like atoms go uncounted. An atom is disturbed if its nearest shells, of twelve or more atoms, lie, as a root mean square, over a tenth of the shortest bond from their places in either grain. A hole's radius is the distance from its middle to the nearest nucleus. Counts are for one boundary.", "excess_volume_A3_per_A2": 0.03, "repeat_in_coincidence_cells": 1, "repeat's_area_A2": 55.0, "the_boundary's_plane_is": "a glide plane", "disturbed_atoms_per_nm2": 36.4, "net_bonds_missing_per_nm2": 0.0, "bonds_cut_in_separation_per_nm2": 21.8, "shortest_distances_A": {"bicrystal": {"Al–Al": 2.65, "Al–Cu": 2.43, "Cu–Cu": 2.39}, "bulk": {"Al–Al": 2.7, "Al–Cu": 2.56, "Cu–Cu": 2.4}}, "roomiest_hole's_radius_A": {"bicrystal": 2.05, "bulk": 1.85}}, "r²SCAN_sites": {"about": "The 12 most disturbed of the boundary's unlike sites, and then the bulk's.", "columns": ["element", "height_over_the_boundary_A", "in_each_repeat", "bonds", "shortest_bond_A", "mean_bond_A", "voronoi_volume_A3", "bader_charge_e"], "rows": [["Al", 0.52, 2, 3, 2.5, 2.54, 15.9, 0.54], ["Al", 0.34, 2, 5, 2.52, 2.59, 15.5, 1.16], ["Al", 1.06, 2, 4, 2.46, 2.61, 16.3, 0.87], ["Cu", 0.52, 2, 8, 2.43, 2.53, 12.6, -2.4], ["Cu", 1.92, 2, 8, 2.48, 2.56, 12.4, -1.95], ["Cu", 1.2, 2, 8, 2.48, 2.55, 12.1, -2.16], ["Cu", 2.75, 2, 8, 2.51, 2.58, 12.5, -1.94], ["Al", 1.31, 2, 5, 2.44, 2.5, 15.0, 1.53], ["Al", 2.17, 2, 3, 2.43, 2.51, 15.7, 0.91], ["Cu", 3.56, 2, 8, 2.52, 2.55, 12.1, -2.1], ["Al", 2.93, 2, 4, 2.51, 2.54, 15.3, 1.22], ["Al", 3.48, 2, 4, 2.53, 2.55, 15.7, 1.04], ["Cu", "bulk", null, 8, 2.56, 2.56, 12.1, -2.11], ["Al", "bulk", null, 4, 2.56, 2.56, 15.6, 1.06]]}, "r²SCAN_other_forms": [{"repeat_in_coincidence_cells": 1, "boundary_energy_J_m2": 0.558, "excess_volume_A3_per_A2": 0.02}, {"repeat_in_coincidence_cells": 1, "boundary_energy_J_m2": 0.584, "excess_volume_A3_per_A2": 0.09}], "r²SCAN_structure": {"about": "The relaxed bicrystal, in Cartesian Å. One boundary lies at z = 12.61, and the other at about 0.", "cell": [[4.875, 0.0, 0.0], [1.032, 11.274, 0.0], [0.0, 0.0, 25.224]], "atoms": ["Al 0.93 5.73 0.34", "Cu 2.77 0.50 0.52", "Al 1.20 2.62 0.52", "Al 3.56 4.27 1.06", "Cu 2.67 9.79 1.20", "Al 3.90 7.64 1.31", "Al 5.10 10.07 1.88", "Cu 1.42 7.81 1.92", "Al 3.96 1.83 2.17", "Al 1.45 0.60 2.65", "Cu 5.06 5.89 2.75", "Al 1.40 3.70 2.93", "Al 2.63 6.22 3.48", "Cu 3.83 3.98 3.56", "Al 2.65 9.22 3.70", "Al 5.01 8.00 4.18", "Cu 2.70 2.02 4.37", "Al 5.00 11.06 4.43", "Al 0.25 2.30 5.06", "Cu 1.54 0.07 5.14", "Al 5.11 5.39 5.26", "Al 2.59 4.15 5.77", "Cu 1.37 9.42 5.90", "Al 2.61 7.21 5.97", "Al 3.81 9.70 6.64", "Cu 5.05 7.49 6.71", "Al 2.81 1.49 6.84", "Al 0.28 0.25 7.35", "Cu 3.85 5.56 7.48", "Al 5.14 3.34 7.55", "Al 1.42 5.85 8.18", "Cu 2.69 3.62 8.24", "Al 1.41 8.92 8.43", "Al 3.78 7.69 8.91", "Cu 1.57 1.66 9.05", "Al 3.80 10.69 9.13", "Al 3.99 1.94 9.68", "Cu 1.36 11.02 9.87", "Al 3.94 5.03 9.96", "Al 1.43 3.80 10.45", "Cu 5.00 9.10 10.69", "Al 1.32 6.84 10.73", "Al 2.52 9.27 11.31", "Cu 3.75 7.12 11.41", "Al 1.84 1.37 11.55", "Al 4.19 3.02 12.09", "Cu 2.62 5.13 12.10", "Al 5.50 11.18 12.27", "Al 4.98 5.54 12.96", "Cu 3.14 10.77 13.13", "Al 4.70 8.66 13.13", "Al 2.35 7.00 13.67", "Cu 3.24 1.48 13.81", "Al 2.01 3.63 13.92", "Al 0.80 1.20 14.50", "Cu 4.49 3.47 14.54", "Al 1.95 9.44 14.78", "Al 4.46 10.67 15.26", "Cu 0.85 5.38 15.36", "Al 4.51 7.57 15.55", "Al 3.28 5.05 16.10", "Cu 2.08 7.29 16.18", "Al 3.26 2.05 16.32", "Al 0.90 3.28 16.80", "Cu 3.21 9.26 16.98", "Al 0.90 0.21 17.04", "Al 5.66 8.98 17.67", "Cu 4.37 11.20 17.75", "Al 0.79 5.89 17.88", "Al 3.32 7.13 18.38", "Cu 4.53 1.86 18.51", "Al 3.29 4.06 18.59", "Al 2.10 1.57 19.25", "Cu 0.86 3.78 19.32", "Al 3.10 9.79 19.45", "Al 5.63 11.02 19.96", "Cu 2.05 5.71 20.09", "Al 0.77 7.94 20.17", "Al 4.49 5.42 20.80", "Cu 3.22 7.65 20.85", "Al 4.49 2.36 21.04", "Al 2.13 3.58 21.52", "Cu 4.34 9.62 21.66", "Al 2.11 0.58 21.74", "Al 1.91 9.34 22.29", "Cu 4.54 0.25 22.48", "Al 1.97 6.24 22.57", "Al 4.47 7.47 23.06", "Cu 0.90 2.17 23.30", "Al 4.59 4.44 23.34", "Al 3.38 2.00 23.92", "Cu 2.15 4.15 24.02", "Al 4.07 9.91 24.17", "Al 1.72 8.25 24.71", "Cu 3.29 6.14 24.71", "Al 0.41 0.10 24.88"]}, "run_times": ["search for the boundary's low forms, on the learned potential NEP89 (in LAMMPS) and the learned potential PET-MAD, 4 runs: 1,102 to 1,531 s each on 16 vCPUs (AMD EPYC).", "r²SCAN relaxation of the bulk, in our DFT code (6 atoms): 121 s on 16 vCPUs (AMD EPYC).", "r²SCAN relaxation of one form of the boundary, with single points of it and of the perfect crystal, in our DFT code, 3 runs (96 atoms): 270 to 708 s each on 16 vCPUs (AMD EPYC, Intel Xeon).", "r²SCAN single points of the bicrystal and the perfect crystal, in our DFT code, 3 runs (96 atoms): 566 to 847 s each on 16 vCPUs (AMD EPYC).", "search for the weakest cut, on the learned potential PET-MAD (96 atoms): 115 s on 16 vCPUs (AMD EPYC).", "r²SCAN relaxation and single point of the cleaved cell, in our DFT code, 2 runs (96 atoms): 417 to 501 s each on 32 vCPUs (AMD EPYC, Intel Xeon).", "PBEsol relaxation of the bulk, in our DFT code (6 atoms): 106 s on 16 vCPUs (AMD EPYC).", "PBEsol single points of the bicrystal and the perfect crystal, in our DFT code (96 atoms): 200 s on 16 vCPUs (AMD EPYC).", "PBEsol single point of the cleaved cell, in our DFT code (96 atoms): 230 s on 32 vCPUs (AMD EPYC).", "RPBE relaxation of the bulk, in our DFT code (6 atoms): 94 s on 16 vCPUs (AMD EPYC).", "RPBE single points of the bicrystal and the perfect crystal, in our DFT code (96 atoms): 269 s on 16 vCPUs (AMD EPYC).", "RPBE single point of the cleaved cell, in our DFT code (96 atoms): 185 s on 32 vCPUs (AMD EPYC)."]}